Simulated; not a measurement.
{"property": "how strain changes a point defect's energies", "host": "zinc-blende InP", "formula": "InP", "defect": "C on a site of P paired with a vacancy of P", "symbol": "C_P–v_P", "method": "Plane-wave PAW DFT, in a supercell of 256 sites with one k-point away from Γ, Gaussian smearing of 0.01 eV and no symmetry, at 0 K and without vibrations, dispersion or spin–orbit coupling. Each charge starts from its own lowest site, structure and spin, which a search of many sites, rebonded shapes and random moves had found in r²SCAN and HSE06, without strain and with an older build. Other low shapes or spins were tried again here, and any that came lower was taken. HSE06 relaxed the atoms to 0.005 eV/Å without strain, and to 0.01 at each strain of the series. DD-r²SCAN and r²SCAN each moved the atoms again, without strain. Each method has its own lattice and elastic constants, and its cutoff's middle is 390 eV in HSE06, 450 eV in DD-r²SCAN and 450 eV in r²SCAN. DD-r²SCAN is a dielectric-dependent global hybrid on r²SCAN, whose 10.3% of exact exchange is the inverse of r²SCAN's optical permittivity. Each relaxed cell was searched for lower electronic states. A strained one starts from the unstrained structure and magnetic order, so another form may come lower under strain. Dipoles come from the stress less the perfect supercell's, averaged over the defect's own symmetry. Charged formation energies have Kumagai and Oba's correction, with r²SCAN's static permittivity and its slope in the strain. Their dipoles take the band edge's own slope, in place of the program's estimated offset.", "known_error": "Against measurements, and as a share of their mean size, HSE06 missed the volumes of 12 dopants in Si, Ge, GaAs and diamond by 20% on average, the pressure shifts of 16 levels in Si, Ge, GaAs and InP by 19%, and the traceless dipoles of 6 defects in Si and diamond by 26%, with every clear sign right. Most of those levels' shifts are largely the band's own. No other host was checked, and so no oxide or nitride.", "definitions": "Strain and stress are positive in tension. The conventional cell's a lies along x and its b in the plane of x and y, and tensors are listed as xx, yy, zz, yz, xz and xy. The elastic dipole is minus the formation energy's slope in the strain, with the atoms' chemical potentials fixed. The relaxation volume is that energy's slope in the pressure, where 1 Å³ is 6.24 meV/GPa. It's the crystal's change of volume at a fixed number of sites. An atom's listed neighbours are only its nearest, and may leave out bonds that are over about a tenth longer. So these volumes and the series leave out the new site that a vacancy's atom may take elsewhere, which its formation volume and enthalpy would include. A charged defect's values depend on where its electrons go, and have the Fermi level tied to the valence band's top unless they name the conduction band. Where a strain splits either edge, dipoles and slopes take its mean, while the series takes the highest valence state and the lowest conduction one. Under biaxial strain the crystal is a film on the named plane with a free face, and under uniaxial stress a bar along the named direction with free sides, both by linear elasticity. Slopes are for the printed orientation under each equivalent plane or direction. The series takes at each sign the one that lowers the energy most, as if the defect could turn. Each charge is oriented and turned by itself, so the difference of two charges' printed slopes needn't be a level's.", "notes": [], "host_crystal": {"space_group": "F-43m", "a_b_c_Å": {"HSE06": [5.902, 5.902, 5.902], "DD-r²SCAN": [5.892, 5.892, 5.892], "r²SCAN": [5.907, 5.907, 5.907]}, "volume_per_atom_Å3": {"HSE06": 25.7, "DD-r²SCAN": 25.57, "r²SCAN": 25.76}, "bulk_modulus_GPa": {"HSE06": 69, "DD-r²SCAN": 71, "r²SCAN": 68}, "elastic_constants_in_HSE06_GPa": {"C11": 100, "C12": 54, "C44": 47}, "band_gap_eV": {"HSE06": 1.36, "DD-r²SCAN": 1.53, "r²SCAN": 1.03}, "gap_under_pressure_meV_per_GPa": {"HSE06": 88.5, "DD-r²SCAN": 87.7, "r²SCAN": 85.5}, "dipole_to_add_per_unit_charge_for_the_conduction_band_in_HSE06_eV": [6.1, 6.1, 6.1, 0.0, 0.0, 0.0]}, "states": [{"charge": 2, "net_spin_μB": 0, "structure_in_HSE06": {"point_group_within_0.04_Å": "m", "in_words": "One C has 4 In at 2.15 to 2.27 Å, and lies on a site of P, which in the perfect crystal has 4 neighbours at a mean 2.56 Å. A site of P, which in the perfect crystal has 4 neighbours at a mean 2.56 Å, is empty, with 4 In at 3.13 to 3.20 Å from its middle. The host's other largest moves are In by 0.71 Å, In by 0.59 Å, In by 0.57 Å and In by 0.57 Å.", "nearest_atoms_Å": ["C -1.51 0.00 1.51", "In -0.46 -1.56 0.46", "In -2.79 1.24 0.19", "In -0.19 1.24 2.79", "In -2.83 -1.29 2.83", "In 3.30 1.81 0.31", "In -0.31 1.81 -3.30", "In 3.33 -1.81 -3.33"]}, "Bader_charges_and_volumes_in_HSE06": "C -1.39 e and 18.9 Å³; the perfect host's In +0.99 e and 21.4 Å³; the perfect host's P -0.99 e and 30.0 Å³", "elastic_dipole_eV": {"HSE06": [1.8, 0.4, 1.8, 0.0, -1.3, 0.0], "DD-r²SCAN": [1.6, 0.2, 1.6, 0.0, -1.3, 0.0], "r²SCAN": [1.7, 0.3, 1.7, 0.0, -1.2, 0.0]}, "relaxation_volume_Å3": {"HSE06": 3.0, "DD-r²SCAN": 2.6, "r²SCAN": 2.8}, "relaxation_volume_with_the_Fermi_level_at_the_conduction_band_Å3": {"HSE06": 31.4, "DD-r²SCAN": 30.6, "r²SCAN": 30.2}, "slopes_of_the_formation_energy": {"meV_per_%_of_biaxial_strain": {"(0 0 1), (1 0 0)": {"HSE06": -3, "DD-r²SCAN": -1, "r²SCAN": -2}, "(0 1 0)": {"HSE06": -31, "DD-r²SCAN": -29, "r²SCAN": -29}}, "meV_per_%_of_strain_under_uniaxial_stress": {"[1 1 0], [1 -1 0], [0 1 1], [0 1 -1]": {"HSE06": -1, "DD-r²SCAN": 0, "r²SCAN": -1}, "[1 0 -1]": {"HSE06": -28, "DD-r²SCAN": -27, "r²SCAN": -27}, "[1 0 1]": {"HSE06": -2, "DD-r²SCAN": -2, "r²SCAN": -3}}}}, {"charge": 0, "net_spin_μB": 0, "structure_in_HSE06": {"point_group_within_0.04_Å": "1", "in_words": "One C has 4 In at 2.16 to 2.25 Å, and lies on a site of P, which in the perfect crystal has 4 neighbours at a mean 2.56 Å. A site of P, which in the perfect crystal has 4 neighbours at a mean 2.56 Å, is empty, with 2 In at 2.13 to 2.17 Å, 1 In at 2.88 Å and 1 In at 3.09 Å from its middle. The host's other largest moves are In by 0.61 Å, In by 0.48 Å, In by 0.43 Å and In by 0.34 Å.", "nearest_atoms_Å": ["C -1.50 0.00 1.50", "In 2.89 -1.12 -2.66", "In -0.40 -1.51 0.41", "In 2.89 1.19 -0.33", "In -2.78 1.25 0.18", "In -0.15 1.28 2.73", "In -2.81 -1.29 2.81", "In -0.15 1.68 -3.16"]}, "Bader_charges_and_volumes_in_HSE06": "C -1.39 e and 18.6 Å³", "elastic_dipole_eV": {"HSE06": [-10.9, -14.8, -13.4, -4.3, -1.6, 0.5], "DD-r²SCAN": [-11.3, -15.3, -13.9, -4.3, -1.6, 0.5], "r²SCAN": [-11.2, -14.8, -13.5, -4.0, -1.6, 0.5]}, "relaxation_volume_Å3": {"HSE06": -30.2, "DD-r²SCAN": -30.5, "r²SCAN": -30.9}, "slopes_of_the_formation_energy": {"meV_per_%_of_biaxial_strain": {"(0 0 1)": {"HSE06": 113, "DD-r²SCAN": 115, "r²SCAN": 112}, "(0 1 0)": {"HSE06": 85, "DD-r²SCAN": 86, "r²SCAN": 85}, "(1 0 0)": {"HSE06": 166, "DD-r²SCAN": 168, "r²SCAN": 161}}, "meV_per_%_of_strain_under_uniaxial_stress": {"[1 1 0]": {"HSE06": 51, "DD-r²SCAN": 52, "r²SCAN": 50}, "[1 -1 0]": {"HSE06": 61, "DD-r²SCAN": 62, "r²SCAN": 61}, "[1 0 -1]": {"HSE06": 26, "DD-r²SCAN": 26, "r²SCAN": 26}, "[0 1 1]": {"HSE06": 126, "DD-r²SCAN": 126, "r²SCAN": 120}, "[0 1 -1]": {"HSE06": 39, "DD-r²SCAN": 40, "r²SCAN": 40}, "[1 0 1]": {"HSE06": 58, "DD-r²SCAN": 59, "r²SCAN": 58}}}}], "levels": [{"transition": "(+2/0)", "above_the_valence_band_eV": {"HSE06": 0.47, "DD-r²SCAN": 0.41, "r²SCAN": 0.16}, "growth_of_its_distance_from_the_valence_band_meV_per_GPa": {"HSE06": -104, "DD-r²SCAN": -103, "r²SCAN": -105}, "growth_of_its_distance_from_the_conduction_band_meV_per_GPa": {"HSE06": 192, "DD-r²SCAN": 191, "r²SCAN": 191}}], "agreement_of_the_methods": "Each of the defect's volumes and slopes has 3 methods. Of the 16 that aren't close to zero, they agree on every sign, and their range is a median 3% of the largest size. They agree on the order of the charges' volumes.", "series_in_HSE06": {"hydrostatic_pressure": {"volume_change_%": [-1.5, 0.0, 1.5], "pressure_GPa": [1.08, 0.0, -1.0], "band_gap_eV": [1.456, 1.364, 1.272], "charge_+2": {"change_in_formation_energy_meV": [14, 0, -23], "the_same_at_the_conduction_band_meV": [198, 0, -208], "mean_distance_from_C_to_its_4_nearest_In_Å": [2.205, 2.215, 2.227], "mean_distance_from_an_empty_site_of_P_to_its_neighbours_Å": [3.116, 3.15, 3.182]}, "charge_0": {"change_in_formation_energy_meV": [-208, 0, 184], "mean_distance_from_C_to_its_4_nearest_In_Å": [2.205, 2.215, 2.226], "mean_distance_from_an_empty_site_of_P_to_its_neighbours_Å": [2.525, 2.568, 2.611]}, "(+2/0)_above_the_valence_band_eV": [0.362, 0.473, 0.577]}, "biaxial_strain_on_(0 0 1)_unless_another_is_named": {"strain_%": [-2.0, -1.0, 0.0, 1.0, 2.0], "stress_GPa": [-2.05, -0.99, 0.0, 0.94, 1.82], "volume_change_per_unit_strain": 0.93, "band_gap_eV": [1.398, 1.384, 1.364, 1.24, 1.119], "rise_of_the_valence_top_beyond_its_mean_slope_meV": [75, 36, 0, 66, 127], "what_spin–orbit_coupling_would_add_to_that_rise_meV": [-3, -2, 0, -21, -28], "charge_+2": {"plane": ["(0 0 1)", "(0 0 1)", null, "(0 1 0)", "(0 1 0)"], "change_in_formation_energy_meV": [112, 64, 0, 92, 158], "the_same_at_the_conduction_band_meV": [180, 103, 0, -157, -333], "mean_distance_from_C_to_its_4_nearest_In_Å": [2.2, 2.207, 2.215, 2.22, 2.225], "mean_distance_from_an_empty_site_of_P_to_its_neighbours_Å": [3.11, 3.13, 3.15, 3.173, 3.195]}, "charge_0": {"plane": ["(1 0 0)", "(1 0 0)", null, "(0 1 0)", "(0 1 0)"], "change_in_formation_energy_meV": [-374, -176, 0, 75, 134], "mean_distance_from_C_to_its_4_nearest_In_Å": [2.201, 2.208, 2.215, 2.22, 2.224], "mean_distance_from_an_empty_site_of_P_to_its_neighbours_Å": [2.544, 2.554, 2.568, 2.604, 2.639]}, "(+2/0)_above_the_valence_band_eV": [0.23, 0.353, 0.473, 0.465, 0.461]}, "uniaxial_stress_along_[1 1 0]_unless_another_is_named": {"strain_%": [-1.0, 0.0, 1.0], "stress_GPa": [-0.97, 0.0, 0.94], "volume_change_per_unit_strain": 0.46, "band_gap_eV": [1.339, 1.364, 1.302], "rise_of_the_valence_top_beyond_its_mean_slope_meV": [51, 0, 32], "what_spin–orbit_coupling_would_add_to_that_rise_meV": [-18, 0, -8], "charge_+2": {"direction": ["[1 1 0]", null, "[1 0 -1]"], "change_in_formation_energy_meV": [99, 0, 32], "the_same_at_the_conduction_band_meV": [48, 0, -93], "mean_distance_from_C_to_its_4_nearest_In_Å": [2.212, 2.215, 2.216], "mean_distance_from_an_empty_site_of_P_to_its_neighbours_Å": [3.142, 3.15, 3.162]}, "charge_0": {"direction": ["[0 1 1]", null, "[1 0 -1]"], "change_in_formation_energy_meV": [-130, 0, 21], "mean_distance_from_C_to_its_4_nearest_In_Å": [2.211, 2.215, 2.216], "mean_distance_from_an_empty_site_of_P_to_its_neighbours_Å": [2.571, 2.568, 2.585]}, "(+2/0)_above_the_valence_band_eV": [0.359, 0.473, 0.468]}}, "run_times": ["r²SCAN relaxation and search for lower states of the perfect supercell, in the DFT code (256 atoms): 167 s on 32 vCPUs (AMD EPYC).", "r²SCAN relaxation, in the DFT code, 4 runs (255 atoms): 126 to 670 s each on 16 vCPUs (AMD EPYC, Intel Xeon, Intel Xeon 6975P-C).", "HSE06 relaxation and search for lower states of the perfect supercell, in the DFT code (256 atoms): 72 s on one H200.", "HSE06 relaxation and search for lower states, in the DFT code, 2 runs (255 atoms): 70 to 74 s each on one H100.", "HSE06 relaxations and searches for lower states under strain of the perfect supercell, in the DFT code, 6 runs (256 atoms): 112 to 225 s each on one H200.", "HSE06 relaxations and searches for lower states under strain of the perfect supercell, in the DFT code (256 atoms): 220 s on one H100.", "HSE06 relaxations and searches for lower states under strain, in the DFT code, 2 runs (255 atoms): 519 to 564 s each on one H100.", "DD-r²SCAN relaxation and search for lower states of the perfect supercell, in the DFT code (256 atoms): 83 s on one H200.", "DD-r²SCAN relaxation and search for lower states, in the DFT code, 2 runs (255 atoms): 92 to 97 s each on one H100.", "r²SCAN relaxation and search for lower states, in the DFT code, 2 runs (255 atoms): 324 to 333 s each on 32 vCPUs (AMD EPYC 9755)."]}